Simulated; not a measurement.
{"material": "Pm-3m VTc(110) on Pn-3m Cu₂O(110)", "family": "metals on semiconductors and insulators", "design": {"substrate": "Cu2O", "film": "VTc", "fit": 1}, "method": "One abrupt interface between two stoichiometric slabs in vacuum, at 0 K, with the film strained to the substrate. Indices are on the axes of each space group's standard setting. Each crystal was relaxed beforehand in r²SCAN+rVV10 in VASP. The learned potential PET-MAD ranked its faces and endings, and with D3 chose the arrangement, and but for magnetic metals and some other magnets set the film's thinning and inner displacements and each slab's far face, which DFT holds as they are. r²SCAN+rVV10 in our DFT code (PAW, 480 eV, dipole correction) relaxed up to 6 Å on each side of the interface, and the same atoms of each slab alone, for up to three pairs of endings. The values are those of the pair with the highest work of separation less the cost of its two cuts, which is the potential's less what the bare slabs gain in DFT. Band edges are those of the unstrained bulk crystals in HSE06, plus any spin–orbit shift from r²SCAN in VASP, lined up by the atoms' potentials in each slab's middle, and followed to the interface along any field there.", "check_against_measurements": {"summary": "The barriers were compared with published measurements on 249 pairs, whatever face was measured and with a pair's two barriers related by its measured gap, and were 0.45 eV off for electrons and 0.53 for holes (root mean square), with the largest misses on wide gaps. Their differences between two substrates under one metal beat predicting none, though for electrons only narrowly without the gaps of over 5 eV, but those between two metals on one substrate didn't: they were 0.44 eV off against 0.38, though 70% of those measured at 0.2 eV or more had the right sign. The works were compared with those of 62 pairs, mostly from liquid drops on ceramics or glass and then raised by 28% (the median by which the solid metals' calculated surface energies exceed their liquids' measured surface tensions), and were 0.76 J/m² too high on average, most of all on nitrides, SiC and diamond, and their differences were worse than predicting none (1.04 against 0.54 J/m²). The dipole is unchecked. Where two metals' barriers were calculated to differ by 0.65 eV or more, the measured difference was typically a third of that, so a ranking of metals is the calculation's, and may not hold in real contacts. The 25 electron barriers that were calculated at 0.6 eV or less, with 1.5 eV or more for holes, were 0.5 eV too low on average. About a fifth of the library was added after this comparison: most of its magnets, ordered alloys and semimetals, every crystal of over 24 atoms, and those with Pr, Nd or a noble gas. Eleven electron barriers with those metals, seven of them Cr's, were then 0.77 eV off, or 0.43 without Cr on BN, which was 2.2 eV too low. Three more were stopped unfinished.", "properties": {"electron barrier": {"bar": "missed, with an error in a change of substrate of 0.63 eV, against a bar of 0.40 and 1.31 for predicting no change", "least_change_taken_as_resolved": "0.65 eV"}, "hole barrier": {"bar": "missed, with an error in a change of substrate of 0.80 eV, against a bar of 0.40 and 1.71 for predicting no change", "least_change_taken_as_resolved": "0.8 eV"}}, "failed": {"a barrier's change between two metals on one substrate": "an error of 0.44 eV, against a bar of 0.40 and 0.38 for predicting no change", "work of separation": "an error in a change of 1.04 J/m², against a bar of 0.45 and 0.54 for predicting no change"}}, "known_limit": "Against measurements of liquid metals on crystals with a gap, this method's works of separation did worse than predicting no change. They are those of ideal, clean faces, and can be many times the measured ones, above all on diamond, SiC and nitrides.", "warnings": ["Nothing tests how far the two crystals would react in time, or whether this interface could be grown. Other faces, endings or oxygen contents can give very different values."], "caution": "Some of these results are doubtful; see the notes after them.", "substrate": {"formula": "Cu2O", "space_group": "Pn-3m", "lattice_lengths_A": [4.24, 4.24, 4.24], "face": "(110)", "cells_in_the_ending": 1, "outer_planes_before_relaxing": "Cu, Cu₂O₂ at 1.5 Å, Cu₂ at 3.0 Å (the cut goes through a plane of Cu₂, and leaves it partly filled, with Cu)", "on_the_relaxed_bare_face": "each element's outermost atom lies at a depth of 0.0 Å for Cu and 0.6 Å for O", "hse06_gap_eV": 1.95, "r2scan_rvv10_gap_without_spin_orbit_coupling_eV": 0.79, "spin_orbit_coupling_included": true, "bare_ionisation_energy_eV": 5.05, "bare_electron_affinity_eV": 3.09}, "film": {"formula": "VTc", "space_group": "Pm-3m", "lattice_lengths_A": [3.003, 3.003, 3.003], "face": "(110)", "cells_in_the_ending": 1, "outer_planes_before_relaxing": "VTc, VTc at 2.1 Å", "on_the_relaxed_bare_face": "each element's outermost atom lies at a depth of 0.0 Å for Tc and 0.0 Å for V", "note": "The lattice lengths are the unstrained crystal's, and the bare levels the strained film's.", "bare_work_function_eV": 4.86}, "fit": "2 cells of VTc(110) on 1 of Cu₂O(110), with [1-10] along [001], in 25.4 Å² and 72 atoms; the film is strained by −0.2% and −0.2% in the plane and +0.3% along its normal", "values": {"electron_barrier_eV": 1.03, "hole_barrier_eV": 0.92, "work_of_separation_J_per_m2": 3.29, "shortest_distance_across_A": 1.93, "interface_dipole_eV": 0.74}, "standard_errors": {}, "definitions": {"electron_barrier_eV": "The substrate's conduction edge less the Fermi level.", "hole_barrier_eV": "The Fermi level less the substrate's valence edge.", "work_of_separation_J_per_m2": "The energy to part the interface into two relaxed slabs, with the film still strained.", "shortest_distance_across_A": "The shortest distance between an atom of the substrate and one of the film.", "interface_dipole_eV": "How far joining raises the film's levels against the substrate's, from where a common vacuum level puts them."}, "search": ["the learned potential PET-MAD, with D3's dispersion, relaxed 32 placings, and has a work of separation of 3.22 J/m² for this one", "Cu₂O ends, before relaxing and in one cell of its face, in Cu, Cu₂O₂ at 1.5 Å, Cu₂ at 3.0 Å (the cut goes through a plane of Cu₂, and leaves it partly filled, with Cu)", "VTc ends, before relaxing and in one cell of its face, in VTc, VTc at 2.1 Å"], "other_endings": [], "bonding": "shortest distance across 1.93 Å (V–O, the film's atom first); contacts within 1.17 times their covalent radii and 0.7 Å of both atoms' shortest: V–O 7.9 per nm² at 1.93–1.94 Å, Tc–O 3.9 per nm² at 2.06 Å, V–Cu 7.9 per nm² at 2.46–2.51 Å, Tc–Cu 23.6 per nm² at 2.54–3.11 Å", "structure": {"cell_A": [[4.24, 0.0, 0.0], [0.0, 5.996, 0.0], [0.0, 0.0, 48.0]], "symbols": "Cu Cu Cu O O Cu Cu Cu Cu O O Cu Cu Cu Cu O O Cu Cu Cu Cu O O Cu Cu Cu Cu O O Cu Cu Cu Cu O O Cu Cu Cu Cu O O Cu Cu Cu Cu O O Cu V Tc V Tc V Tc V Tc V Tc V Tc V Tc V Tc V Tc V Tc V Tc V Tc", "substrate_atoms": 48, "positions_from_the_learned_potential_A": [[1.82, 3.0, 6.9], [3.36, 4.6, 7.72], [3.36, 1.41, 7.71], [0.05, 3.0, 7.56], [2.24, 0.0, 7.58], [1.14, 0.0, 9.03], [0.92, 3.0, 9.22], [3.24, 1.52, 10.57], [3.24, 4.49, 10.57], [0.05, 0.01, 10.53], [2.15, 3.0, 10.6], [1.06, 3.0, 12.05], [1.06, 0.0, 12.05], [3.18, 4.5, 13.55], [3.18, 1.5, 13.55], [0.0, 3.0, 13.55], [2.12, 0.0, 13.55], [1.06, 0.0, 15.05], [1.06, 3.0, 15.05], [3.18, 1.5, 16.55], [3.18, 4.5, 16.55], [0.0, 0.0, 16.55], [2.12, 3.0, 16.55], [1.06, 3.0, 18.05], [1.06, 0.0, 18.05], [3.18, 4.5, 19.55], [3.18, 1.5, 19.55], [0.0, 3.0, 19.55], [2.12, 0.0, 19.55], [1.06, 0.0, 21.05], [1.06, 3.0, 21.05], [3.18, 1.5, 22.55], [3.18, 4.5, 22.55], [0.0, 0.0, 22.55], [2.12, 3.0, 22.55], [1.06, 3.0, 24.04], [1.06, 0.0, 24.04], [3.41, 4.46, 25.4], [3.4, 1.54, 25.52], [0.29, 2.96, 25.74], [2.36, 0.04, 25.31], [1.01, 5.89, 26.56], [0.83, 2.36, 27.51], [2.79, 0.5, 28.5], [2.94, 3.51, 28.45], [3.76, 5.21, 27.42], [0.87, 1.83, 29.41], [0.84, 4.8, 28.73], [2.59, 3.37, 41.1], [0.47, 4.87, 41.07], [0.47, 3.38, 39.06], [2.59, 4.87, 39.04], [2.59, 3.38, 36.94], [0.47, 4.88, 36.95], [0.47, 3.38, 34.85], [2.59, 4.87, 34.84], [2.59, 3.39, 32.74], [0.47, 4.87, 32.74], [0.4, 3.32, 30.61], [2.57, 4.87, 30.68], [2.59, 0.37, 41.1], [0.47, 1.87, 41.07], [0.47, 0.38, 39.06], [2.59, 1.88, 39.04], [2.59, 0.38, 36.94], [0.47, 1.88, 36.95], [0.47, 0.38, 34.84], [2.59, 1.88, 34.84], [2.59, 0.38, 32.73], [0.46, 1.87, 32.73], [0.4, 0.38, 30.62], [2.54, 1.89, 30.69]], "relaxed_positions_A": [[1.82, 3.0, 6.9], [3.36, 4.6, 7.72], [3.36, 1.41, 7.71], [0.05, 3.0, 7.56], [2.24, 0.0, 7.58], [1.14, 0.0, 9.03], [0.92, 3.0, 9.22], [3.24, 1.52, 10.57], [3.24, 4.49, 10.57], [0.05, 0.01, 10.53], [2.15, 3.0, 10.6], [1.06, 3.0, 12.05], [1.06, 0.0, 12.05], [3.18, 4.5, 13.55], [3.18, 1.5, 13.55], [0.0, 3.0, 13.55], [2.12, 0.0, 13.55], [1.06, 0.0, 15.05], [1.06, 3.0, 15.05], [3.18, 1.5, 16.55], [3.18, 4.5, 16.55], [0.0, 0.0, 16.55], [2.12, 3.0, 16.55], [1.06, 3.0, 18.05], [1.06, 0.0, 18.05], [3.18, 4.5, 19.55], [3.18, 1.5, 19.55], [0.0, 3.0, 19.55], [2.12, 0.0, 19.55], [1.06, 0.0, 21.05], [1.06, 3.0, 21.05], [3.18, 1.5, 22.55], [3.18, 4.5, 22.55], [0.0, 0.0, 22.55], [2.12, 3.0, 22.55], [1.06, 3.0, 24.04], [1.06, 0.0, 24.04], [3.39, 4.42, 25.42], [3.35, 1.53, 25.62], [0.28, 2.94, 25.73], [2.34, 0.0, 25.33], [0.99, 5.81, 26.58], [1.03, 2.28, 27.46], [3.0, 0.73, 28.33], [3.04, 3.42, 28.42], [3.74, 5.1, 27.47], [0.83, 1.9, 29.5], [0.84, 4.86, 28.8], [2.57, 3.4, 41.17], [0.45, 4.91, 41.15], [0.45, 3.41, 39.14], [2.57, 4.91, 39.12], [2.57, 3.41, 37.02], [0.45, 4.91, 37.02], [0.45, 3.42, 34.9], [2.57, 4.91, 34.9], [2.55, 3.43, 32.76], [0.45, 4.91, 32.78], [0.38, 3.36, 30.7], [2.59, 4.92, 30.65], [2.57, 0.41, 41.17], [0.45, 1.91, 41.15], [0.45, 0.41, 39.14], [2.57, 1.91, 39.12], [2.57, 0.41, 37.02], [0.45, 1.91, 37.02], [0.45, 0.41, 34.9], [2.57, 1.91, 34.89], [2.55, 0.41, 32.76], [0.44, 1.91, 32.78], [0.37, 0.45, 30.69], [2.51, 1.94, 30.69]], "largest_force_eV_per_A": 0.029}, "notes_on_the_results": {"warnings": ["Cu₂O's bare levels, and so the dipole, are those of its partly filled plane, and may be far from a real surface's. So may the line-up, where the crystals hardly bond.", "The joined cell has rearranged, moving an atom of O in Cu₂O by 2.0 Å, and another search could end elsewhere.", "The crystals have begun to react or mix, and the values include that. These atoms have lost at least half of their shortest bonds to their own crystal, and are bonded to the other: 2 Cu of Cu₂O (from O to Tc) and 1 O of Cu₂O (from Cu to V)."]}, "run_times": ["structure search with the learned potential PET-MAD and D3 (72 atoms): 227 s on 16 vCPUs (AMD EPYC).", "r²SCAN+rVV10 potentials and edges of a bulk crystal in our DFT code (6 atoms): 6 s on 16 vCPUs (AMD EPYC).", "HSE06 band edges of a bulk crystal in our DFT code (6 atoms): 9 s on 16 vCPUs (AMD EPYC).", "r²SCAN+rVV10 relaxation of a slab in our DFT code, 3 runs (24 to 72 atoms): 39 to 407 s each on 16 vCPUs (AMD EPYC).", "r²SCAN+rVV10 single point of a slab in our DFT code, 3 runs (24 to 72 atoms): 29 to 252 s each on 16 vCPUs (AMD EPYC)."]}